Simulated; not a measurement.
{"series": "Solutes and the host's own atoms diffusing along the Σ13 (31-40)[0001] symmetric tilt boundary of Co (hcp)", "what_changes": "the moving element", "about": "These values are gathered from the members' own records, and the series may have further members that aren't given here. A pair of members is compared in the methods that have both. The methods disagree on it if two put it in opposite orders, each by more than any stated margin, and it's otherwise too close to tell if one is within that margin. Signs are counted likewise. A percentage is null where the mean size is within the margin. Agreement between methods doesn't show that they're right.", "quantities": [{"quantity": "activation energy in the easiest direction, in eV", "methods_and_checks": ["Each activation energy counts from the lowest state in its own cell, so a boundary that binds the mover can have a higher one than the crystal and still carry more. H, B, C, N and O were made to travel only as interstitials. This sort missed its lab check, of activation energies in metals. Differences between guests in one metal were off by 0.41 eV, or 148% of their measured size. Differences between metals' self-diffusion were off by 0.50 eV, or 54% of their measured size. Most guests' measurements are of the triple product, which includes segregation, and were compared with the route's top over the guest in the perfect crystal. The median of three of our higher-energy boundaries stood for a polycrystal. Each was taken in its easiest direction, though a real polycrystal needs the harder ones too."], "members": [{"member": "H"}, {"member": "C"}, {"member": "N"}, {"member": "O"}, {"member": "Cr"}, {"member": "Co's own atoms"}, {"member": "Cu"}]}, {"quantity": "segregation energy of the lowest state, in eV (negative where it's bound)", "methods_and_checks": ["Each activation energy counts from the lowest state in its own cell, so a boundary that binds the mover can have a higher one than the crystal and still carry more. H, B, C, N and O were made to travel only as interstitials. This sort missed its lab check, of activation energies in metals. Differences between guests in one metal were off by 0.41 eV, or 148% of their measured size. Differences between metals' self-diffusion were off by 0.50 eV, or 54% of their measured size. Most guests' measurements are of the triple product, which includes segregation, and were compared with the route's top over the guest in the perfect crystal. The median of three of our higher-energy boundaries stood for a polycrystal. Each was taken in its easiest direction, though a real polycrystal needs the harder ones too."], "members": [{"member": "H"}, {"member": "C"}, {"member": "N"}, {"member": "O"}, {"member": "Cr"}, {"member": "Cu"}]}, {"quantity": "activation energy in the easiest direction less the perfect crystal's, in eV", "methods_and_checks": ["Each activation energy counts from the lowest state in its own cell, so a boundary that binds the mover can have a higher one than the crystal and still carry more. H, B, C, N and O were made to travel only as interstitials. This sort missed its lab check, of activation energies in metals. Differences between guests in one metal were off by 0.41 eV, or 148% of their measured size. Differences between metals' self-diffusion were off by 0.50 eV, or 54% of their measured size. Most guests' measurements are of the triple product, which includes segregation, and were compared with the route's top over the guest in the perfect crystal. The median of three of our higher-energy boundaries stood for a polycrystal. Each was taken in its easiest direction, though a real polycrystal needs the harder ones too."], "members": [{"member": "H"}, {"member": "C"}, {"member": "N"}, {"member": "O"}, {"member": "Cr"}, {"member": "Co's own atoms"}, {"member": "Cu"}]}, {"quantity": "activation energy of that mover's dilute flux in the easiest direction less the perfect crystal's, in eV (with the segregation energy counted)", "methods_and_checks": ["Each activation energy counts from the lowest state in its own cell, so a boundary that binds the mover can have a higher one than the crystal and still carry more. H, B, C, N and O were made to travel only as interstitials. This sort missed its lab check, of activation energies in metals. Differences between guests in one metal were off by 0.41 eV, or 148% of their measured size. Differences between metals' self-diffusion were off by 0.50 eV, or 54% of their measured size. Most guests' measurements are of the triple product, which includes segregation, and were compared with the route's top over the guest in the perfect crystal. The median of three of our higher-energy boundaries stood for a polycrystal. Each was taken in its easiest direction, though a real polycrystal needs the harder ones too."], "members": [{"member": "H"}, {"member": "C"}, {"member": "N"}, {"member": "O"}, {"member": "Cr"}, {"member": "Cu"}]}]}